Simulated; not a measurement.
{"series": "Wet etching by water, helped by H₃PO₄, with 3 further water molecules: Si–OH, with OH or F on the centre", "what_changes": "the number of F groups on the centre", "about": "These values are gathered from the members' own records, and the series may have further members that aren't given here. A pair of members is compared in the methods that have both. The methods disagree on it if two put it in opposite orders, each by more than any stated margin, and it's otherwise too close to tell if one is within that margin. Signs are counted likewise. A percentage is null where the mean size is within the margin. Agreement between methods doesn't show that they're right.", "quantities": [{"quantity": "the free-energy barrier at 25 °C, in kJ/mol, as the largest rise from the separate reactants, their complex or an intermediate", "methods_and_checks": ["Each cluster is a free molecule, whose name gives the bond that breaks after a dash, or as atoms 1 and 2 of its SMILES, and one step's rate isn't a film's etch rate. The functionals' values are def2-TZVPD single points by PySCF 2.15.1, in SMD water unless another continuum is named, on B3LYP-D4's structures, which a learned potential proposed, and with B3LYP-D4's vibrations. Any CCSD(T) is Psi4 1.11's DLPNO, with MP2's correction to the basis limit and ωB97M-V's solvation. The separate reactants are the cluster alone, and the etchant with its waters, each at 1 mol/L but for water, which is pure. Every method's barrier is along the path whose top is the lowest found by ωB97M-V, though it may start from a minimum beside that path, and every method's highest free energy is on that same path, which needn't be the lowest by the other methods. These calculations missed their check against measurements. ωB97M-V's barriers are 13 kJ/mol (17%) off on average for molecules in water, and order 49 of 53 clearly different pairs rightly, but its differences are about as far off as the measured ones are large. Against films' etch rates it's 27 kJ/mol (30%) off for Si, Ge and their compounds, and 44 (54%) too low for metals' oxides. It orders only 24 of 35 clear pairs of films rightly, and wrongly makes nitride faster than silica in dilute HF, and Ge slower than Si in H₂O₂.", "Water's own path also runs in such a bath, so a barrier above water's doesn't mean that this etchant slows the step."], "members": [{"member": "Si(OH)₃–OH", "note": "Associative.", "ωB97M-V": 78.7, "PBE0-D3(BJ)": 75.7, "r²SCAN-D4": 68.1, "LC-ωPBE-D3(BJ)": 77.4, "ωB97M-V in C-PCM": 94.2}, {"member": "Si(OH)₂F–OH", "note": "Associative.", "ωB97M-V": 56.0}]}, {"quantity": "the path's highest free energy above the separate reactants at 25 °C, in kJ/mol", "methods_and_checks": ["Each cluster is a free molecule, whose name gives the bond that breaks after a dash, or as atoms 1 and 2 of its SMILES, and one step's rate isn't a film's etch rate. The functionals' values are def2-TZVPD single points by PySCF 2.15.1, in SMD water unless another continuum is named, on B3LYP-D4's structures, which a learned potential proposed, and with B3LYP-D4's vibrations. Any CCSD(T) is Psi4 1.11's DLPNO, with MP2's correction to the basis limit and ωB97M-V's solvation. The separate reactants are the cluster alone, and the etchant with its waters, each at 1 mol/L but for water, which is pure. Every method's barrier is along the path whose top is the lowest found by ωB97M-V, though it may start from a minimum beside that path, and every method's highest free energy is on that same path, which needn't be the lowest by the other methods. These calculations missed their check against measurements. ωB97M-V's barriers are 13 kJ/mol (17%) off on average for molecules in water, and order 49 of 53 clearly different pairs rightly, but its differences are about as far off as the measured ones are large. Against films' etch rates it's 27 kJ/mol (30%) off for Si, Ge and their compounds, and 44 (54%) too low for metals' oxides. It orders only 24 of 35 clear pairs of films rightly, and wrongly makes nitride faster than silica in dilute HF, and Ge slower than Si in H₂O₂.", "Water's own path also runs in such a bath, so a barrier above water's doesn't mean that this etchant slows the step."], "members": [{"member": "Si(OH)₃–OH", "ωB97M-V": 78.7, "PBE0-D3(BJ)": 75.7, "r²SCAN-D4": 68.1, "LC-ωPBE-D3(BJ)": 77.4, "ωB97M-V in C-PCM": 94.2}, {"member": "Si(OH)₂F–OH", "ωB97M-V": 56.0}]}]}